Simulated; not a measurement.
{"series": "C at the Σ9 (114)[1-10] symmetric tilt boundary of fcc metals", "what_changes": "the host", "about": "These values are gathered from the members' own records, and the series may have further members that aren't given here. A pair of members is compared in the methods that have both. The methods disagree on it if two put it in opposite orders, each by more than any stated margin, and it's otherwise too close to tell if one is within that margin. Signs are counted likewise. A percentage is null where the mean size is within the margin. Agreement between methods doesn't show that they're right.", "quantities": [{"quantity": "segregation energy, in eV: the guest's lowest form at the boundary less its lowest in the bulk, so negative where it's bound", "methods_and_checks": ["r²SCAN relaxations, from a learned potential's search, with the other methods as single points on those structures, scaled to their own lattices. They're at 0 K, with one guest in a small periodic cell. In our tests on 14 cases in metals, twice the area moved the lowest segregation energy by 0.04 eV on average (6% of the mean size, and at most 0.20 eV), and the change in the work of separation by 0.05 eV on average (5% of the mean size, and at most 0.39 eV). Harder searches on other potentials found a form over 0.05 eV lower, in the bulk or at the boundary, in none of 40 random cases, and on the faces in 1 of 40. This sort missed its lab check, of segregation energies in metals. Differences between guests' enthalpies in one metal were off by 0.43 eV, or 139% of their measured size. The median of three of our higher-energy boundaries stood for a polycrystal. Ours is the lowest site's energy at 0 K, while a measurement is made hot, and averages over many sites."], "members": [{"member": "Cu", "r²SCAN": -0.54, "PBEsol": -0.57, "RPBE": -0.37}, {"member": "Rh", "r²SCAN": -0.56, "PBEsol": -0.55, "RPBE": -0.45}, {"member": "Ir", "note": "In PBEsol, at the boundary, there's no value. Another form or spin state lies over 0.05 eV below r²SCAN's lowest there, in that method.", "r²SCAN": -1.83, "RPBE": -1.55}], "agreement": {"margin": 0.05, "all methods": {"on_each_member's_sign": {"agree": 3, "disagree": 0}, "on_each_pair's_order": {"agree": 2, "disagree": 0, "too_close_to_tell": 1}}, "RPBE against r²SCAN": {"on_each_member's_sign": {"agree": 3, "disagree": 0}, "on_each_pair's_order": {"agree": 2, "disagree": 0, "too_close_to_tell": 1}, "mean_difference": 0.187, "mean_absolute_difference_as_percent_of_the_mean_size": 19.1, "mean_absolute_difference_in_changes_between_members_as_percent_of_their_mean_size": 13.2}, "PBEsol against r²SCAN": {"on_each_member's_sign": {"agree": 2, "disagree": 0}, "on_each_pair's_order": {"agree": 0, "disagree": 0, "too_close_to_tell": 1}, "mean_difference": -0.01, "mean_absolute_difference_as_percent_of_the_mean_size": 3.6, "mean_absolute_difference_in_changes_between_members_as_percent_of_their_mean_size": null}}}, {"quantity": "change in the ideal work of separation, in eV for each guest, when the boundary is parted into two free faces, with the guest in its lowest form on or just under either face", "methods_and_checks": ["r²SCAN relaxations, from a learned potential's search, with the other methods as single points on those structures, scaled to their own lattices. They're at 0 K, with one guest in a small periodic cell. In our tests on 14 cases in metals, twice the area moved the lowest segregation energy by 0.04 eV on average (6% of the mean size, and at most 0.20 eV), and the change in the work of separation by 0.05 eV on average (5% of the mean size, and at most 0.39 eV). Harder searches on other potentials found a form over 0.05 eV lower, in the bulk or at the boundary, in none of 40 random cases, and on the faces in 1 of 40. This sort passed its lab check, of the sign of a guest's effect on cohesion in metals. Most of those measurements are loose, and the size of the change is unchecked."], "members": [{"member": "Cu", "note": "Relaxed again without the guest, the host of the lowest form on the faces ends in another form, 0.17 eV below the clean parted cell in r²SCAN. The guest's energies there count from that host. If it takes that form only once the guest has gone, they're too high by as much.", "r²SCAN": -0.56, "PBEsol": -0.5, "RPBE": -0.5}, {"member": "Rh", "note": "In r²SCAN, on the faces, the cell without the guest is magnetic, which may be an artefact. So its faces are metastable, and the value of a guest that disturbs them is unsure by up to about 0.5 eV.", "r²SCAN": -0.83, "PBEsol": -0.84, "RPBE": -0.75}, {"member": "Ir", "note": "In PBEsol, at the boundary, there's no value. Another form or spin state lies over 0.05 eV below r²SCAN's lowest there, in that method. The parted cell's thin grains or its second boundary changed as it relaxed. ", "r²SCAN": -0.79, "RPBE": -0.79}], "agreement": {"margin": 0.05, "all methods": {"on_each_member's_sign": {"agree": 3, "disagree": 0}, "on_each_pair's_order": {"agree": 2, "disagree": 0, "too_close_to_tell": 1}}, "RPBE against r²SCAN": {"on_each_member's_sign": {"agree": 3, "disagree": 0}, "on_each_pair's_order": {"agree": 2, "disagree": 0, "too_close_to_tell": 1}, "mean_difference": 0.0467, "mean_absolute_difference_as_percent_of_the_mean_size": 6.4, "mean_absolute_difference_in_changes_between_members_as_percent_of_their_mean_size": 29.6}, "PBEsol against r²SCAN": {"on_each_member's_sign": {"agree": 2, "disagree": 0}, "on_each_pair's_order": {"agree": 1, "disagree": 0}, "mean_difference": 0.025, "mean_absolute_difference_as_percent_of_the_mean_size": 5.0, "mean_absolute_difference_in_changes_between_members_as_percent_of_their_mean_size": 25.9}}}]}